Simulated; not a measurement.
{"material": "Pm-3m NdHg(100) on R-3m YOF(0001)", "family": "metals on semiconductors and insulators", "design": {"substrate": "YOF", "film": "NdHg", "fit": 1}, "method": "One abrupt interface between two stoichiometric slabs in vacuum, at 0 K, with the film strained to the substrate. Indices are on the axes of each space group's standard setting. Each crystal was relaxed beforehand in r²SCAN+rVV10 in VASP. The learned potential PET-MAD ranked its faces and endings, and with D3 chose the arrangement, and but for magnetic metals and some other magnets set the film's thinning and inner displacements and each slab's far face, which DFT holds as they are. r²SCAN+rVV10 in our DFT code (PAW, 480 eV, dipole correction) relaxed up to 6 Å on each side of the interface, and the same atoms of each slab alone, for up to three pairs of endings. The values are those of the pair with the highest work of separation less the cost of its two cuts, which is the potential's less what the bare slabs gain in DFT. Band edges are those of the unstrained bulk crystals in HSE06, plus any spin–orbit shift from r²SCAN in VASP, lined up by the atoms' potentials in each slab's middle, and followed to the interface along any field there.", "check_against_measurements": {"summary": "The barriers were compared with published measurements on 249 pairs, whatever face was measured and with a pair's two barriers related by its measured gap, and were 0.45 eV off for electrons and 0.53 for holes (root mean square), with the largest misses on wide gaps. Their differences between two substrates under one metal beat predicting none, though for electrons only narrowly without the gaps of over 5 eV, but those between two metals on one substrate didn't: they were 0.44 eV off against 0.38, though 70% of those measured at 0.2 eV or more had the right sign. The works were compared with those of 62 pairs, mostly from liquid drops on ceramics or glass and then raised by 28% (the median by which the solid metals' calculated surface energies exceed their liquids' measured surface tensions), and were 0.76 J/m² too high on average, most of all on nitrides, SiC and diamond, and their differences were worse than predicting none (1.04 against 0.54 J/m²). The dipole is unchecked. Where two metals' barriers were calculated to differ by 0.65 eV or more, the measured difference was typically a third of that, so a ranking of metals is the calculation's, and may not hold in real contacts. The 25 electron barriers that were calculated at 0.6 eV or less, with 1.5 eV or more for holes, were 0.5 eV too low on average. About a fifth of the library was added after this comparison: most of its magnets, ordered alloys and semimetals, every crystal of over 24 atoms, and those with Pr, Nd or a noble gas. Eleven electron barriers with those metals, seven of them Cr's, were then 0.77 eV off, or 0.43 without Cr on BN, which was 2.2 eV too low. Three more were stopped unfinished.", "properties": {"electron barrier": {"bar": "missed, with an error in a change of substrate of 0.63 eV, against a bar of 0.40 and 1.31 for predicting no change", "least_change_taken_as_resolved": "0.65 eV"}, "hole barrier": {"bar": "missed, with an error in a change of substrate of 0.80 eV, against a bar of 0.40 and 1.71 for predicting no change", "least_change_taken_as_resolved": "0.8 eV"}}, "failed": {"a barrier's change between two metals on one substrate": "an error of 0.44 eV, against a bar of 0.40 and 0.38 for predicting no change", "work of separation": "an error in a change of 1.04 J/m², against a bar of 0.45 and 0.54 for predicting no change"}}, "known_limit": "Against measurements of liquid metals on crystals with a gap, this method's works of separation did worse than predicting no change. They are those of ideal, clean faces, and can be many times the measured ones, above all on diamond, SiC and nitrides. Our DFT code often warns that a k-mesh, which is shifted off Γ, lacks the crystal's symmetry. For 107 bulk crystals with that warning, the HSE06 gaps were within 0.1 eV of VASP's. Its effect on the slabs is untested.", "warnings": ["The 4f electrons of Nd are held in the core, as for a trivalent atom, by pslibrary's PAW files with an added f projector that was set by agreement with VASP.", "Nothing tests how far the two crystals would react in time, or whether this interface could be grown. Other faces, endings or oxygen contents can give very different values."], "caution": "Some of these results are doubtful; see the notes after them.", "substrate": {"formula": "YOF", "space_group": "R-3m", "lattice_lengths_A": [3.786, 3.786, 18.832], "face": "(0001)", "cells_in_the_ending": 1, "outer_planes_before_relaxing": "F, Y at 1.0 Å, O at 1.6 Å", "on_the_relaxed_bare_face": "each element's outermost atom lies at a depth of 0.0 Å for F, 1.1 Å for Y and 1.6 Å for O", "hse06_gap_eV": 6.66, "r2scan_rvv10_gap_without_spin_orbit_coupling_eV": 5.47, "spin_orbit_coupling_included": true, "bare_ionisation_energy_eV": 7.53, "bare_electron_affinity_eV": 0.87}, "film": {"formula": "NdHg", "space_group": "Pm-3m", "lattice_lengths_A": [3.8, 3.8, 3.8], "face": "(100)", "cells_in_the_ending": 1, "outer_planes_before_relaxing": "Nd, Hg at 1.9 Å", "on_the_relaxed_bare_face": "each element's outermost atom lies at a depth of 0.0 Å for Nd and 1.6 Å for Hg", "note": "The lattice lengths are the unstrained crystal's, and the bare levels the strained film's.", "bare_work_function_eV": 3.14}, "fit": "5 cells of NdHg(100) on 6 of YOF(0001), with [010] along [1-210], in 74.5 Å² and 148 atoms; the film is strained by +3.5% and −0.4% in the plane and −3.1% along its normal", "values": {"electron_barrier_eV": 1.2, "hole_barrier_eV": 5.46, "work_of_separation_J_per_m2": 0.63, "shortest_distance_across_A": 2.42, "interface_dipole_eV": 1.07}, "standard_errors": {}, "definitions": {"electron_barrier_eV": "The substrate's conduction edge less the Fermi level.", "hole_barrier_eV": "The Fermi level less the substrate's valence edge.", "work_of_separation_J_per_m2": "The energy to part the interface into two relaxed slabs, with the film still strained.", "shortest_distance_across_A": "The shortest distance between an atom of the substrate and one of the film.", "interface_dipole_eV": "How far joining raises the film's levels against the substrate's, from where a common vacuum level puts them."}, "search": ["the learned potential PET-MAD, with D3's dispersion, relaxed 32 placings of 2 pairs of endings, and has a work of separation of 1.08 J/m² for this one", "YOF ends, before relaxing and in one cell of its face, in F, Y at 1.0 Å, O at 1.6 Å", "NdHg ends, before relaxing and in one cell of its face, in Nd, Hg at 1.9 Å", "the potential has no spin, and was given La in place of Nd"], "other_endings": ["in the same DFT with NdHg ending in Hg, Nd at 1.9 Å, which ranks 0.34 J/m² behind: electron barrier 3.05 eV, hole barrier 3.61 eV, dipole +0.31 eV and work of separation 0.33 J/m², with a bare work function of 4.24 eV for NdHg and Hg–F nearest across (its joined cell's furthest atom, of Nd, moved 0.12 Å)"], "bonding": "shortest distance across 2.42 Å (Nd–F, the film's atom first); contacts within 1.17 times their covalent radii and 0.7 Å of both atoms' shortest: Nd–F 6.7 per nm² at 2.42–2.58 Å", "structure": {"cell_A": [[3.786, 0.0, 0.0], [0.0, 19.673, 0.0], [0.0, 0.0, 48.0]], "symbols": "F Y O O Y F F Y O O Y F F Y O O Y F F Y O O Y F F Y O O Y F F Y O O Y F F Y O O Y F F Y O O Y F F Y O O Y F F Y O O Y F F Y O O Y F F Y O O Y F F Y O O Y F F Y O O Y F F Y O O Y F F Y O O Y F F Y O O Y F F Y O O Y F Hg Nd Hg Nd Hg Nd Hg Nd Hg Nd Hg Nd Hg Nd Hg Nd Hg Nd Hg Nd Hg Nd Hg Nd Hg Nd Hg Nd Hg Nd Hg Nd Hg Nd Hg Nd Hg Nd Hg Nd", "substrate_atoms": 108, "positions_from_the_learned_potential_A": [[1.9, 1.1, 7.25], [0.0, 2.19, 8.31], [0.0, 0.0, 8.88], [0.0, 2.19, 10.57], [1.89, 3.28, 11.13], [1.89, 1.09, 12.19], [1.89, 3.28, 13.55], [1.89, 1.09, 14.59], [0.0, 2.19, 15.15], [1.89, 1.09, 16.87], [0.0, 2.19, 17.42], [0.0, 0.0, 18.47], [3.78, 2.19, 19.86], [1.89, 3.27, 20.8], [1.89, 1.09, 21.41], [1.89, 3.25, 23.13], [1.88, 1.11, 23.61], [3.74, 2.11, 24.96], [0.0, 4.38, 7.25], [1.89, 5.46, 8.31], [1.89, 3.28, 8.88], [1.89, 5.47, 10.57], [3.79, 6.56, 11.13], [0.0, 4.37, 12.19], [3.79, 6.56, 13.55], [0.0, 4.37, 14.59], [1.89, 5.46, 15.15], [3.79, 4.37, 16.87], [1.89, 5.46, 17.42], [1.89, 3.28, 18.47], [1.9, 5.47, 19.88], [0.01, 6.55, 20.84], [3.78, 4.36, 21.43], [0.02, 6.48, 23.25], [0.0, 4.3, 23.62], [2.05, 5.03, 25.15], [1.9, 7.65, 7.25], [0.0, 8.74, 8.31], [0.0, 6.56, 8.88], [0.0, 8.74, 10.57], [1.89, 9.84, 11.13], [1.89, 7.65, 12.19], [1.89, 9.84, 13.55], [1.89, 7.65, 14.59], [0.0, 8.74, 15.15], [1.89, 7.65, 16.87], [0.0, 8.74, 17.42], [0.0, 6.56, 18.47], [0.01, 8.74, 19.92], [1.9, 9.85, 20.88], [1.9, 7.63, 21.49], [1.9, 9.8, 23.22], [1.91, 7.64, 23.67], [3.78, 8.61, 24.87], [0.0, 10.93, 7.25], [1.89, 12.02, 8.31], [1.89, 9.84, 8.88], [1.89, 12.02, 10.57], [3.79, 13.12, 11.13], [0.0, 10.93, 12.19], [3.79, 13.12, 13.55], [0.0, 10.93, 14.59], [1.89, 12.02, 15.15], [3.79, 10.93, 16.87], [1.89, 12.02, 17.42], [1.89, 9.84, 18.47], [1.89, 12.03, 19.91], [3.78, 13.13, 20.87], [0.0, 10.94, 21.5], [3.78, 13.16, 23.21], [0.0, 10.95, 23.73], [1.9, 12.06, 24.79], [1.9, 14.21, 7.25], [0.0, 15.3, 8.31], [0.0, 13.12, 8.88], [0.0, 15.3, 10.57], [1.89, 16.39, 11.13], [1.89, 14.21, 12.19], [1.89, 16.39, 13.55], [1.89, 14.21, 14.59], [0.0, 15.3, 15.15], [1.89, 14.21, 16.87], [0.0, 15.3, 17.42], [0.0, 13.12, 18.47], [3.78, 15.3, 19.89], [1.88, 16.4, 20.83], [1.89, 14.24, 21.48], [1.88, 16.47, 23.2], [1.88, 14.25, 23.7], [3.76, 15.45, 24.87], [0.0, 17.49, 7.25], [1.89, 18.58, 8.31], [1.89, 16.39, 8.88], [1.89, 18.58, 10.57], [3.79, 0.0, 11.13], [0.0, 17.49, 12.19], [3.79, 19.67, 13.55], [0.0, 17.49, 14.59], [1.89, 18.58, 15.15], [3.79, 17.49, 16.87], [1.89, 18.58, 17.42], [1.89, 16.39, 18.47], [1.89, 18.57, 19.87], [3.78, 0.0, 20.81], [3.77, 17.5, 21.44], [3.78, 0.01, 23.16], [3.77, 17.53, 23.63], [1.9, 18.9, 25.05], [1.72, 14.05, 40.75], [3.61, 16.02, 38.96], [1.72, 14.06, 37.01], [3.61, 16.03, 35.03], [1.71, 14.06, 33.19], [3.61, 16.26, 31.26], [1.73, 14.23, 29.61], [3.68, 15.51, 27.33], [1.72, 10.11, 40.75], [3.61, 12.08, 38.96], [1.72, 10.13, 37.01], [3.61, 12.09, 35.03], [1.71, 10.12, 33.19], [3.63, 12.11, 31.19], [1.68, 9.96, 29.66], [1.95, 12.06, 27.25], [1.72, 6.18, 40.75], [3.61, 8.15, 38.96], [1.72, 6.19, 37.01], [3.61, 8.16, 35.03], [1.71, 6.19, 33.19], [3.52, 7.96, 31.33], [1.62, 6.53, 28.94], [3.67, 8.78, 27.32], [1.72, 2.24, 40.75], [3.61, 4.21, 38.96], [1.72, 2.26, 37.01], [3.61, 4.22, 35.03], [1.71, 2.25, 33.19], [0.2, 4.15, 31.0], [1.67, 2.12, 28.74], [3.32, 4.45, 27.38], [1.72, 17.98, 40.75], [3.61, 0.28, 38.96], [1.72, 18.0, 37.01], [3.61, 0.29, 35.03], [1.71, 17.99, 33.19], [3.43, 0.34, 31.03], [1.75, 17.87, 28.8], [3.66, 0.14, 26.98]], "relaxed_positions_A": [[1.9, 1.1, 7.25], [0.0, 2.19, 8.31], [0.0, 0.0, 8.88], [0.0, 2.19, 10.57], [1.89, 3.28, 11.13], [1.89, 1.09, 12.19], [1.89, 3.28, 13.55], [1.89, 1.09, 14.59], [0.0, 2.19, 15.15], [1.89, 1.09, 16.87], [0.0, 2.19, 17.42], [0.0, 0.0, 18.47], [3.82, 2.18, 19.8], [1.94, 3.28, 20.82], [1.95, 1.09, 21.39], [1.96, 3.28, 23.04], [1.96, 1.14, 23.64], [3.82, 2.17, 24.66], [0.0, 4.38, 7.25], [1.89, 5.46, 8.31], [1.89, 3.28, 8.88], [1.89, 5.47, 10.57], [3.79, 6.56, 11.13], [0.0, 4.37, 12.19], [3.79, 6.56, 13.55], [0.0, 4.37, 14.59], [1.89, 5.46, 15.15], [3.79, 4.37, 16.87], [1.89, 5.46, 17.42], [1.89, 3.28, 18.47], [1.92, 5.48, 19.82], [0.03, 6.56, 20.89], [3.84, 4.37, 21.39], [0.04, 6.48, 23.21], [0.08, 4.29, 23.64], [2.13, 5.02, 25.03], [1.9, 7.65, 7.25], [0.0, 8.74, 8.31], [0.0, 6.56, 8.88], [0.0, 8.74, 10.57], [1.89, 9.84, 11.13], [1.89, 7.65, 12.19], [1.89, 9.84, 13.55], [1.89, 7.65, 14.59], [0.0, 8.74, 15.15], [1.89, 7.65, 16.87], [0.0, 8.74, 17.42], [0.0, 6.56, 18.47], [0.02, 8.74, 19.86], [1.91, 9.85, 20.91], [1.92, 7.63, 21.48], [1.9, 9.8, 23.17], [1.91, 7.64, 23.73], [3.76, 8.64, 24.78], [0.0, 10.93, 7.25], [1.89, 12.02, 8.31], [1.89, 9.84, 8.88], [1.89, 12.02, 10.57], [3.79, 13.12, 11.13], [0.0, 10.93, 12.19], [3.79, 13.12, 13.55], [0.0, 10.93, 14.59], [1.89, 12.02, 15.15], [3.79, 10.93, 16.87], [1.89, 12.02, 17.42], [1.89, 9.84, 18.47], [1.9, 12.03, 19.86], [3.78, 13.13, 20.92], [0.01, 10.94, 21.47], [3.78, 13.15, 23.17], [0.02, 10.94, 23.77], [1.92, 12.03, 24.69], [1.9, 14.21, 7.25], [0.0, 15.3, 8.31], [0.0, 13.12, 8.88], [0.0, 15.3, 10.57], [1.89, 16.39, 11.13], [1.89, 14.21, 12.19], [1.89, 16.39, 13.55], [1.89, 14.21, 14.59], [0.0, 15.3, 15.15], [1.89, 14.21, 16.87], [0.0, 15.3, 17.42], [0.0, 13.12, 18.47], [3.78, 15.3, 19.83], [1.88, 16.4, 20.89], [1.89, 14.24, 21.47], [1.87, 16.5, 23.19], [1.87, 14.24, 23.76], [3.72, 15.42, 24.77], [0.0, 17.49, 7.25], [1.89, 18.58, 8.31], [1.89, 16.39, 8.88], [1.89, 18.58, 10.57], [3.79, 0.0, 11.13], [0.0, 17.49, 12.19], [3.79, 19.67, 13.55], [0.0, 17.49, 14.59], [1.89, 18.58, 15.15], [3.79, 17.49, 16.87], [1.89, 18.58, 17.42], [1.89, 16.39, 18.47], [1.9, 18.57, 19.82], [3.83, -0.01, 20.85], [3.77, 17.48, 21.43], [3.88, -0.0, 23.09], [3.76, 17.54, 23.7], [2.2, 18.94, 24.99], [1.4, 14.04, 40.41], [3.3, 16.01, 38.62], [1.41, 14.05, 36.67], [3.29, 16.02, 34.69], [1.4, 14.05, 32.85], [3.28, 16.17, 31.05], [1.47, 14.17, 29.46], [3.52, 15.38, 27.18], [1.4, 10.11, 40.41], [3.3, 12.08, 38.62], [1.41, 10.12, 36.67], [3.29, 12.08, 34.69], [1.4, 10.12, 32.85], [3.37, 12.09, 30.97], [1.44, 10.01, 29.48], [2.04, 12.04, 27.11], [1.4, 6.17, 40.41], [3.3, 8.14, 38.62], [1.41, 6.18, 36.67], [3.29, 8.15, 34.69], [1.4, 6.18, 32.85], [3.2, 8.0, 31.06], [1.25, 6.61, 28.83], [3.57, 8.8, 27.18], [1.4, 2.24, 40.41], [3.3, 4.21, 38.62], [1.41, 2.25, 36.67], [3.29, 4.21, 34.69], [1.4, 2.25, 32.85], [0.04, 4.17, 30.77], [1.23, 2.12, 28.6], [2.8, 4.46, 27.37], [1.4, 17.98, 40.41], [3.3, 0.27, 38.62], [1.41, 17.99, 36.67], [3.29, 0.28, 34.69], [1.4, 17.99, 32.85], [2.93, 0.38, 30.83], [1.39, 17.56, 28.78], [3.16, -0.07, 27.29]], "largest_force_eV_per_A": 0.064}, "notes_on_the_results": {"warnings": ["The joined cell has rearranged, moving an atom of Nd in NdHg by 1.3 Å, and another search could end elsewhere."]}, "run_times": ["structure search with the learned potential PET-MAD and D3 (148 atoms): 202 s on 16 vCPUs (Intel Xeon).", "r²SCAN+rVV10 potentials and edges of a bulk crystal in our DFT code (6 atoms): 11 s on 16 vCPUs (AMD EPYC).", "HSE06 band edges of a bulk crystal in our DFT code (6 atoms): 9 s on 16 vCPUs (AMD EPYC).", "r²SCAN+rVV10 relaxation of a slab in our DFT code, 3 runs (108 to 148 atoms): 232 to 1,162 s each on 16 vCPUs (AMD EPYC, Intel Xeon).", "r²SCAN+rVV10 single point of a slab in our DFT code, 3 runs (108 to 148 atoms): 89 to 568 s each on 16 vCPUs (AMD EPYC).", "r²SCAN+rVV10 relaxation of a slab in our DFT code (40 atoms): 195 s on 16 vCPUs (AMD EPYC).", "r²SCAN+rVV10 single point of a slab in our DFT code, 2 runs (40 atoms): 154 to 176 s each on 16 vCPUs (AMD EPYC).", "r²SCAN+rVV10 relaxation of a slab in our DFT code (40 atoms): 334 s on 16 vCPUs (AMD EPYC)."]}